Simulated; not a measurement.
{"formula": "LaGaAl", "space_group": "C2/m", "property": "plasma frequency and Fermi velocity", "method": {"name": "r²SCAN", "program": "The DFT code and BoltzTraP2 26.3.1", "known_error": "In our tests on 28 metals, its plasma frequencies missed the measured ones by 13% in the median and were mostly too high, most of all in the magnets Fe and FeSn, at 1.7 and 2.6 times the measured."}, "notes": ["BoltzTraP2 interpolated the bands from 3128 irreducible k-points. The sums over the Fermi surface are at 300 K, without spin–orbit coupling. The plasma frequency is Drude's, unscreened. All electrons are taken to have one mean free path λ, which isn't calculated. Correlations that make electrons heavier are left out."], "values": {"plasma_frequency_eV": 2.68, "rms_fermi_velocity_1e5_m_per_s": 3.83, "resistivity_times_mean_free_path_1e-16_ohm_m2": 28.3, "lowest_plasma_frequency_eV": 2.38, "highest_plasma_frequency_eV": 3.0, "resistivity_times_mean_free_path_along_best_axis_1e-16_ohm_m2": 21.8, "resistivity_times_mean_free_path_along_worst_axis_1e-16_ohm_m2": 36.1}, "structure": {"cell": {"a": 10.926, "b": 4.377, "c": 7.335, "beta": 126.97}, "sites": [["La", "4i", 0.0571, 0, 0.3271], ["Ga", "4i", 0.3086, 0, 0.2443], ["Al", "4i", 0.3488, 0, 0.9145]], "relaxed_in": "r²SCAN", "starting_structure": "a guess, made by putting other elements into another crystal's structure, and relaxing or resizing it with learned potentials"}, "ground_state": {"method": "r²SCAN", "program": "dft", "energy_above_hull_meV_per_atom": 62, "magnetic_order": "none"}, "notes_on_the_results": {"notes": ["The plasma frequency is 3.00 eV at 7° from a, 2.62 at 7° from the normal to the ab plane and 2.38 along b, with a root mean square of 2.68. On their own k-mesh, these sums have 0.44 states per eV and atom at the Fermi level.", "The resistivity times λ is 21.8 × 10⁻¹⁶ Ω m² at 12° from a, 30.8 at 12° from the normal to the ab plane and 36.1 along b, with a harmonic mean of 28.3.", "The remaining notes are on the crystal's structure and ground state.", "The crystal lies 62 meV per atom above another structure of this formula, one built by analogy with a form of NdGaAl, in space group P-6m2."]}, "run_times": {"this_property": ["r²SCAN single point with band energies, 7 runs (6 atoms, 360 k-points): from 11 s (bands at 409 k-points) to 35 s (bands at 3,128 k-points) on 16 vCPUs (Intel Xeon), summing to 2.1 min.", "BoltzTraP2, band interpolation and Boltzmann transport, 4 runs (6 atoms): from 4 s (4 bands, 164 irreducible k-points) to 63 s (5 bands, 3,128 irreducible k-points) on 4 vCPUs (AMD EPYC), summing to 78 s.", "Together these used 39 vCPU-minutes."]}}